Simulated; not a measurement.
{"material": "P6₃/mmc Ti₂AlN(0001) on R-3m B₆As(01-12)", "family": "metals on semiconductors and insulators", "design": {"substrate": "B6As", "film": "Ti2AlN", "fit": 1}, "method": "One abrupt interface between two stoichiometric slabs in vacuum, at 0 K, with the film strained to the substrate. Indices are on the axes of each space group's standard setting. Each crystal was relaxed beforehand in r²SCAN+rVV10 in VASP. The learned potential PET-MAD ranked its faces and endings, and with D3 chose the arrangement, and but for magnetic metals and some other magnets set the film's thinning and inner displacements and each slab's far face, which DFT holds as they are. r²SCAN+rVV10 in our DFT code (PAW, 480 eV, dipole correction) relaxed up to 6 Å on each side of the interface, and the same atoms of each slab alone, for up to three pairs of endings. The values are those of the pair with the highest work of separation less the cost of its two cuts, which is the potential's less what the bare slabs gain in DFT. Band edges are those of the unstrained bulk crystals in HSE06, plus any spin–orbit shift from r²SCAN in VASP, lined up by the atoms' potentials in each slab's middle, and followed to the interface along any field there.", "check_against_measurements": {"summary": "The barriers were compared with published measurements on 249 pairs, whatever face was measured and with a pair's two barriers related by its measured gap, and were 0.45 eV off for electrons and 0.53 for holes (root mean square), with the largest misses on wide gaps. Their differences between two substrates under one metal beat predicting none, though for electrons only narrowly without the gaps of over 5 eV, but those between two metals on one substrate didn't: they were 0.44 eV off against 0.38, though 70% of those measured at 0.2 eV or more had the right sign. The works were compared with those of 62 pairs, mostly from liquid drops on ceramics or glass and then raised by 28% (the median by which the solid metals' calculated surface energies exceed their liquids' measured surface tensions), and were 0.76 J/m² too high on average, most of all on nitrides, SiC and diamond, and their differences were worse than predicting none (1.04 against 0.54 J/m²). The dipole is unchecked. Where two metals' barriers were calculated to differ by 0.65 eV or more, the measured difference was typically a third of that, so a ranking of metals is the calculation's, and may not hold in real contacts. The 25 electron barriers that were calculated at 0.6 eV or less, with 1.5 eV or more for holes, were 0.5 eV too low on average. About a fifth of the library was added after this comparison: most of its magnets, ordered alloys and semimetals, every crystal of over 24 atoms, and those with Pr, Nd or a noble gas. Eleven electron barriers with those metals, seven of them Cr's, were then 0.77 eV off, or 0.43 without Cr on BN, which was 2.2 eV too low. Three more were stopped unfinished.", "properties": {"electron barrier": {"bar": "missed, with an error in a change of substrate of 0.63 eV, against a bar of 0.40 and 1.31 for predicting no change", "least_change_taken_as_resolved": "0.65 eV"}, "hole barrier": {"bar": "missed, with an error in a change of substrate of 0.80 eV, against a bar of 0.40 and 1.71 for predicting no change", "least_change_taken_as_resolved": "0.8 eV"}}, "failed": {"a barrier's change between two metals on one substrate": "an error of 0.44 eV, against a bar of 0.40 and 0.38 for predicting no change", "work of separation": "an error in a change of 1.04 J/m², against a bar of 0.45 and 0.54 for predicting no change"}}, "known_limit": "Against measurements of liquid metals on crystals with a gap, this method's works of separation did worse than predicting no change. They are those of ideal, clean faces, and can be many times the measured ones, above all on diamond, SiC and nitrides.", "warnings": ["Nothing tests how far the two crystals would react in time, or whether this interface could be grown. Other faces, endings or oxygen contents can give very different values."], "substrate": {"formula": "B6As", "space_group": "R-3m", "lattice_lengths_A": [6.13, 6.13, 11.879], "face": "(01-12)", "cells_in_the_ending": 1, "outer_planes_before_relaxing": "B₃, As at 0.6 Å, B₃ at 1.1 Å, B₃ at 1.7 Å", "on_the_relaxed_bare_face": "each element's outermost atom lies at a depth of 0.0 Å for B and 0.2 Å for As", "hse06_gap_eV": 3.39, "r2scan_rvv10_gap_without_spin_orbit_coupling_eV": 2.84, "spin_orbit_coupling_included": true, "bare_ionisation_energy_eV": 6.6, "bare_electron_affinity_eV": 3.21}, "film": {"formula": "Ti2AlN", "space_group": "P6_3/mmc", "lattice_lengths_A": [2.975, 2.975, 13.605], "face": "(0001)", "cells_in_the_ending": 1, "outer_planes_before_relaxing": "Ti, N at 1.2 Å, Ti at 2.3 Å", "on_the_relaxed_bare_face": "each element's outermost atom lies at a depth of 0.0 Å for Ti, 1.1 Å for N and 4.4 Å for Al", "note": "The lattice lengths are the unstrained crystal's, and the bare levels the strained film's.", "bare_work_function_eV": 4.92}, "fit": "4 cells of Ti₂AlN(0001) on 1 of B₆As(01-12), with [1-100] along [01-1-1], in 32.6 Å² and 102 atoms; the film is strained by +3.1% and +3.0% in the plane and −1.5% along its normal", "values": {"electron_barrier_eV": 1.11, "hole_barrier_eV": 2.28, "work_of_separation_J_per_m2": 4.88, "shortest_distance_across_A": 2.28, "interface_dipole_eV": 0.6}, "standard_errors": {}, "definitions": {"electron_barrier_eV": "The substrate's conduction edge less the Fermi level.", "hole_barrier_eV": "The Fermi level less the substrate's valence edge.", "work_of_separation_J_per_m2": "The energy to part the interface into two relaxed slabs, with the film still strained.", "shortest_distance_across_A": "The shortest distance between an atom of the substrate and one of the film.", "interface_dipole_eV": "How far joining raises the film's levels against the substrate's, from where a common vacuum level puts them."}, "search": ["the learned potential PET-MAD, with D3's dispersion, relaxed 32 placings of 2 pairs of endings, and has a work of separation of 5.73 J/m² for this one", "B₆As ends, before relaxing and in one cell of its face, in B₃, As at 0.6 Å, B₃ at 1.1 Å, B₃ at 1.7 Å", "Ti₂AlN ends, before relaxing and in one cell of its face, in Ti, N at 1.2 Å, Ti at 2.3 Å"], "other_endings": [], "bonding": "shortest distance across 2.28 Å (Ti–B, the film's atom first); contacts within 1.17 times their covalent radii and 0.7 Å of both atoms' shortest: Ti–B 24.6 per nm² at 2.28–2.68 Å, Ti–As 9.2 per nm² at 2.59–2.80 Å", "structure": {"cell_A": [[5.311, 0.0, 0.0], [0.0, 6.13, 0.0], [0.0, 0.0, 44.8]], "symbols": "B B B As B B B B B B As B B B B B B As B B B B B B As B B B B B B As B B B B B B As B B B B B B As B B B B B B As B B B B B B As B B B B B B As B B B Al Ti N Ti Al Ti N Ti Al Ti N Ti Al Ti N Ti Al Ti N Ti Al Ti N Ti Al Ti N Ti Al Ti N Ti", "substrate_atoms": 70, "positions_from_the_learned_potential_A": [[3.68, 3.07, 6.83], [5.07, 2.26, 6.93], [5.07, 3.87, 6.93], [2.55, 6.13, 6.99], [3.62, 1.59, 7.68], [3.62, 4.54, 7.69], [0.92, 3.07, 8.01], [2.63, 3.07, 8.19], [5.21, 4.5, 8.5], [5.21, 1.63, 8.5], [0.97, 0.0, 8.84], [3.73, 4.02, 9.41], [3.73, 2.11, 9.41], [5.23, 3.07, 9.5], [1.86, 0.0, 10.62], [3.35, 5.18, 10.68], [3.35, 0.95, 10.68], [0.89, 3.06, 11.24], [1.88, 4.75, 11.65], [1.88, 1.38, 11.65], [4.44, 0.0, 11.9], [0.88, 0.0, 12.14], [3.44, 1.38, 12.4], [3.44, 4.75, 12.4], [4.43, 3.06, 12.82], [1.98, 0.95, 13.37], [1.98, 5.18, 13.37], [3.48, 0.0, 13.43], [0.07, 3.06, 14.57], [1.58, 2.12, 14.63], [1.58, 4.01, 14.63], [4.44, 0.0, 15.19], [0.11, 1.68, 15.61], [0.11, 4.45, 15.61], [2.67, 3.06, 15.86], [4.42, 3.06, 16.1], [1.67, 4.45, 16.35], [1.67, 1.68, 16.35], [2.66, 0.0, 16.78], [0.21, 4.01, 17.33], [0.21, 2.12, 17.33], [1.71, 3.06, 17.39], [3.61, 0.0, 18.53], [5.11, 5.18, 18.59], [5.11, 0.95, 18.59], [2.66, 3.06, 19.14], [3.65, 4.75, 19.57], [3.65, 1.38, 19.57], [0.9, 0.0, 19.82], [2.65, 0.0, 20.06], [5.21, 1.38, 20.31], [5.21, 4.75, 20.31], [0.88, 3.06, 20.72], [3.74, 0.95, 21.28], [3.75, 5.18, 21.28], [5.23, 6.13, 21.34], [1.86, 3.06, 22.46], [3.36, 2.11, 22.54], [3.36, 4.02, 22.54], [0.92, 6.13, 23.05], [1.89, 1.67, 23.49], [1.88, 4.46, 23.49], [4.44, 3.06, 23.74], [0.87, 3.06, 24.0], [3.44, 4.46, 24.3], [3.44, 1.67, 24.3], [4.5, 6.13, 24.81], [1.94, 4.01, 25.17], [1.94, 2.12, 25.18], [3.58, 3.06, 25.28], [1.65, 4.59, 37.97], [0.76, 6.13, 35.77], [5.18, 4.6, 34.63], [1.64, 4.6, 33.51], [0.75, 0.0, 31.33], [1.63, 4.6, 29.14], [5.19, 4.61, 28.0], [0.79, 6.13, 26.87], [1.65, 1.53, 37.97], [0.76, 3.06, 35.77], [5.18, 1.53, 34.63], [1.64, 1.53, 33.51], [0.75, 3.07, 31.33], [1.63, 1.53, 29.14], [5.19, 1.52, 28.0], [0.74, 3.06, 26.9], [4.31, 6.13, 37.97], [3.41, 1.53, 35.77], [2.52, 0.0, 34.63], [4.29, 0.0, 33.51], [3.41, 1.53, 31.33], [4.3, 6.13, 29.13], [2.51, 0.0, 28.02], [3.4, 1.54, 26.92], [4.31, 3.06, 37.97], [3.41, 4.6, 35.77], [2.52, 3.07, 34.63], [4.29, 3.07, 33.51], [3.41, 4.6, 31.33], [4.3, 3.07, 29.14], [2.51, 3.06, 28.05], [3.4, 4.59, 26.92]], "relaxed_positions_A": [[3.68, 3.07, 6.83], [5.07, 2.26, 6.93], [5.07, 3.87, 6.93], [2.55, 6.13, 6.99], [3.62, 1.59, 7.68], [3.62, 4.54, 7.69], [0.92, 3.07, 8.01], [2.63, 3.07, 8.19], [5.21, 4.5, 8.5], [5.21, 1.63, 8.5], [0.97, 0.0, 8.84], [3.73, 4.02, 9.41], [3.73, 2.11, 9.41], [5.23, 3.07, 9.5], [1.86, 0.0, 10.62], [3.35, 5.18, 10.68], [3.35, 0.95, 10.68], [0.89, 3.06, 11.24], [1.88, 4.75, 11.65], [1.88, 1.38, 11.65], [4.44, 0.0, 11.9], [0.88, 0.0, 12.14], [3.44, 1.38, 12.4], [3.44, 4.75, 12.4], [4.43, 3.06, 12.82], [1.98, 0.95, 13.37], [1.98, 5.18, 13.37], [3.48, 0.0, 13.43], [0.07, 3.06, 14.57], [1.58, 2.12, 14.63], [1.58, 4.01, 14.63], [4.44, 0.0, 15.19], [0.11, 1.68, 15.61], [0.11, 4.45, 15.61], [2.67, 3.06, 15.86], [4.42, 3.06, 16.1], [1.67, 4.45, 16.35], [1.67, 1.68, 16.35], [2.66, 0.0, 16.78], [0.21, 4.01, 17.33], [0.21, 2.12, 17.33], [1.71, 3.06, 17.39], [3.61, 0.0, 18.53], [5.11, 5.18, 18.59], [5.11, 0.95, 18.59], [2.66, 3.06, 19.14], [3.65, 4.75, 19.57], [3.65, 1.38, 19.57], [0.9, 0.0, 19.82], [2.65, 0.0, 20.06], [5.21, 1.38, 20.31], [5.21, 4.75, 20.31], [0.89, 3.06, 20.73], [3.75, 0.95, 21.29], [3.75, 5.18, 21.29], [5.25, 6.13, 21.35], [1.86, 3.06, 22.47], [3.35, 2.1, 22.56], [3.35, 4.03, 22.56], [0.88, 6.13, 23.09], [1.87, 1.67, 23.5], [1.87, 4.46, 23.5], [4.43, 3.06, 23.76], [0.86, 3.06, 23.97], [3.43, 4.47, 24.31], [3.43, 1.66, 24.31], [4.44, 6.13, 24.9], [1.93, 3.98, 25.18], [1.93, 2.15, 25.18], [3.55, 3.06, 25.3], [1.62, 4.59, 38.07], [0.73, 6.13, 35.87], [5.15, 4.6, 34.73], [1.61, 4.6, 33.61], [0.72, -0.0, 31.42], [1.6, 4.61, 29.21], [5.15, 4.61, 28.06], [0.78, 6.13, 26.9], [1.62, 1.53, 38.07], [0.73, 3.06, 35.87], [5.15, 1.53, 34.73], [1.61, 1.53, 33.61], [0.72, 3.06, 31.42], [1.6, 1.52, 29.21], [5.15, 1.52, 28.06], [0.7, 3.06, 26.96], [4.28, 6.12, 38.07], [3.38, 1.53, 35.87], [2.5, -0.0, 34.73], [4.26, -0.0, 33.61], [3.38, 1.53, 31.42], [4.28, 6.13, 29.21], [2.5, -0.0, 28.11], [3.38, 1.53, 26.98], [4.28, 3.06, 38.07], [3.38, 4.59, 35.87], [2.5, 3.06, 34.73], [4.26, 3.06, 33.61], [3.38, 4.6, 31.42], [4.27, 3.06, 29.22], [2.47, 3.06, 28.11], [3.38, 4.6, 26.98]], "largest_force_eV_per_A": 0.017}, "run_times": ["structure search with the learned potential PET-MAD and D3 (102 atoms): 237 s on 16 vCPUs (AMD EPYC).", "r²SCAN+rVV10 potentials and edges of a bulk crystal in our DFT code (14 atoms): 6 s on 16 vCPUs (AMD EPYC).", "HSE06 band edges of a bulk crystal in our DFT code (14 atoms): 7 s on 16 vCPUs (AMD EPYC).", "r²SCAN+rVV10 relaxation of a slab in our DFT code, 3 runs (32 to 102 atoms): 54 to 155 s each on 16 vCPUs (AMD EPYC).", "r²SCAN+rVV10 single point of a slab in our DFT code, 3 runs (32 to 102 atoms): 23 to 167 s each on 16 vCPUs (AMD EPYC)."]}